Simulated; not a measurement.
{"film": "amorphous In–Ga–Zn oxide (In:Ga:Zn = 4:2:3)", "defect": "one added O", "series": "Added O atoms in amorphous In–Ga–Zn oxide (In:Ga:Zn = 4:2:3), from site to site", "method": "Plane-wave PAW DFT in our DFT code, at the one k-point (¼, ¼, ¼) and at the film's own fixed lattice. r²SCAN found the structures, with the middle of a smooth cutoff at 330 eV in the searches and then at 540 eV. HSE06, DD-PBE0 and HISS are single points at those structures, at 510 eV. DD-PBE0 has 1/ε∞ = 0.267 of exact exchange, by the film's calculated ε∞, and HISS is a double range-separated hybrid. An even number of electrons was relaxed without spin, and then tested for a lower magnetic state in r²SCAN, but in the hybrids only at a peroxide's saddles with a narrow gap. \"HSE06, relaxed\" is no single point, but has each structure converged again in HSE06. At each charge DFT relaxed starting structures about the site. Where a first round of those gave a form of the wanted sort, with an even number of electrons, a learned potential proposed more. The lowest form of that sort was taken, which needn't be the lowest in the cell. Where hops were searched, it then settled, step by step, into any lower minimum that it reaches with its charge kept, either over less than 0.2 eV or, if that minimum is no hop away, by a way no higher than its lowest hop. The film wasn't annealed about it. At −2 the added O is an oxide ion like the rest, and is taken to be the one that is left over when all O are matched to the perfect film's sites by the least movement. At 0 two O are bonded, as a peroxide. The first starts lay within about 3.5 Å of the chosen O, and were followed wherever they relaxed to. The charge −1, which has one hole within 4.2 Å of the added O, was searched from their forms. A single hole counts as trapped if two atoms have at least 0.45 of its spin in r²SCAN, by Hirshfeld's moments. r²SCAN tends to spread a hole, and to distort the film too little about it. It may find none where a hybrid would, and the hybrids' single points may bind one too weakly. That, or a missed form, would make the correlation energy U too low. So a hole was also relaxed in HSE06 directly, with the metals pushed back from one O near the defect, and the spin set there. It began from r²SCAN's lowest minimum, or from the form with no hole, and r²SCAN's starts may include its result. In \"HSE06, relaxed\", levels and comparisons between sites take the lower of the two forms, unless that hole went over 4.2 Å away. Where it's over 0.1 eV the lower, those comparisons leave out the other methods' values that involve this charge, as a film's means always do. They leave out those values in every method where HSE06's hole didn't stay at the defect, and r²SCAN's lies over 0.2 eV above one that spread or went elsewhere. A hop moves the defect by over 1.5 Å, or changes which anions are bonded to each other. It keeps its charge all the way, and in r²SCAN has a barrier back of at least 0.15 eV. Ways on which the charge leaves for a band weren't aimed at, and don't count. An oxide ion often moves by pushing on the next, so any O within 3 Å of it may make that move. But where the spare's own place moves no more than 1.5 Å, it's called a rearrangement, and isn't ranked among the ion's hops. A peroxide's paths were searched without spin, so a lower one on which its two holes part would be missed. A hop's barrier is r²SCAN's highest saddle over the start, with no zero-point energy or correction for images. Where it has several, those within 0.1 eV of that one were tested too, and some lower ones, as where its prefactor is large. So was every saddle at which a peroxide's bond is over 1.6 Å long, or shared with a third O, as the hybrids raise those. Its rate adds the waiting time over any of them that lengthens the wait by a quarter or more in some method. An untested one may still be the slowest. A rate is along that one way, and counts no time in any minimum but the start. A hop's end may fall further. A single hop may be undone, so these aren't the activation energies of diffusion. Climbing-image nudged elastic bands (NEBs) ran towards the likeliest neighbouring minima. A saddle was sought at each hump, and any that converged was relaxed down both sides, until saddles, or NEBs with no hump, joined the two ends, or a few rounds had run. The lowest hops found are given, with each sort of end in turn. Rates are from harmonic transition-state theory with quantum modes and no thermal expansion, times Skodje and Truhlar's tunnelling factor for a parabolic barrier. A prefactor is one saddle's rate divided by exp(−barrier/kT), so it includes the zero-point energy, which the barrier leaves out. Every method's rate has r²SCAN's prefactor, in which any other mode within 15 cm⁻¹ of zero counts as 15. The modes are the whole cell's, at the lower cutoff. Structures and charges are r²SCAN's. A way that was still unjoined after a few rounds of NEBs was dropped, unless those put it under every joined hop, in which case more were run. In, Ga and Zn count as bonded to O, F or N within 2.65, 2.35 and 2.5 Å, and to Cl within 0.35 more. Two anions are bonded within 2.1 Å, or 2.3 with Cl. A metal's count of O leaves out an added O₂. Its bond to O is broken or made if it passes that length by 0.15 Å on both sides.", "film's_making": "The film is modelled by 6 cubic, periodic and stoichiometric cells of 168 atoms, with no surface and no hydrogen of their own. A learned potential cooled each from a melt, at 10 K/ps from 1,900 to 700 K, at no pressure. 2 more of this film's cells were dropped for beginning to crystallise. r²SCAN relaxed the cells to zero pressure, though a cube keeps a shear stress of about 1 GPa, and aged them: it put a vacancy (neutral, and +2) or a proton at each O, or a hydride beside each metal atom, relaxed, undid that and relaxed again, and kept any form that was over 0.04 eV lower with no O–O or metal–metal bond. A wider search can still find lower ones. A sputtered or ALD film isn't made so, and its structure may differ.", "known_errors": "At 14 sites of seven such defects in two compositions, r²SCAN's search was repeated with about twice the starts and paths. Two, of F and Cl in an O's place, found lower starts and hadn't ended. Of the others' 14 lowest barriers, eight stayed within 0.05 eV, and six fell, by 3 to 23%, so a lower hop is often missed. Converged again in cells four times as large, in r²SCAN at the lower cutoff, 13 barriers moved by 0.06 eV (root mean square; 4% of their mean), and one of them by about 20%. Another, which moves 26 atoms, didn't converge there. At the same structures, 94 r²SCAN barriers, none of them O₂'s, differed in VASP by 0.05 eV (root mean square; 4% of their mean), and the oxide ion's by 9%. Against the RPA at the same structures, 131 barriers of F, Cl, N₂ and the oxide ion differed by 8% in r²SCAN, 4% in HSE06, 5% in DD-PBE0 and 14% in HISS (root mean squares, over their mean of 1.3 eV). But 31 of a peroxide were on average 5% under the RPA's in r²SCAN, and 28% over it in HSE06, 33% in DD-PBE0 and 55% in HISS. These defects' prefactors weren't tested, and nor was the harmonic approximation.", "lab_check": "We know of no measured barrier or rate that is surely this defect's, so these values are unchecked.", "cell": {"atoms": "In32 Ga16 Zn24 O96", "side_Å": 13.0, "film's_density_g/cm³": 6.04}, "site": "cell 3, site 123, an O that was chosen at random, apart from its cell's others", "charges": [{"charge": "−2", "start": {"it_is": "an oxide ion", "its_anions": [{"atom": "O", "its_metals_(and_how_many_O_each_has)": "Zn at 1.94 Å (4 O), In at 2.09 Å (6 O), In at 2.15 Å (6 O), In at 2.57 Å (6 O)", "Bader_charge_e": -1.29}]}, "search": "47 relaxations at neighbouring places, 47 NEBs and 44 saddles, some of which may be the same", "hops": [{"hop": "the spare oxide ion moves on", "the_spare's_place_moves,_whichever_O_takes_it,_by_Å": 5.99, "saddles_on_the_way": 2, "film's_change": {"furthest_move": "O by 1.93 Å", "move_over_0.5_Å": "4 O and 2 Zn", "bonds_broken": "2 In–O, 1 Ga–O and 2 Zn–O", "bonds_made": "2 In–O, 1 Ga–O and 3 Zn–O"}, "saddle": {"its_unstable_mode_moves_most": "O", "moving_O's_metals": "Zn at 1.92 Å (4 O), In at 2.11 Å (6 O)", "atoms_within_3.5_Å_of_the_moving_O_xyz": "O 0.00 0.00 0.00; Zn 1.41 -1.28 0.23; In -0.40 1.59 -1.33; Ga -0.99 -1.44 -1.58; O -2.01 0.11 -1.71; In 1.99 1.35 1.23; O 0.81 -2.20 -1.43; O 1.60 2.21 -0.71; O 0.53 -2.60 1.47; O -1.81 2.49 -0.04; Zn -1.43 -2.18 1.66; O 0.30 2.31 2.05; O 3.09 -0.37 0.34; O -1.76 -2.64 -0.31; Zn -3.17 1.05 -0.29; In -0.81 1.05 3.17; O -1.74 -0.78 2.88", "imaginary_wavenumber_cm⁻¹": 158}, "end": {"it_is": "an oxide ion", "its_anions": [{"atom": "O", "its_metals_(and_how_many_O_each_has)": "Zn at 1.95 Å (4 O), In at 2.21 Å (5 O), In at 2.28 Å (5 O), In at 2.29 Å (6 O)", "Bader_charge_e": -1.3}]}, "end_over_the_start_eV": {"r²SCAN": -0.26, "HSE06": -0.12, "DD-PBE0": -0.1, "HISS": 0.07, "HSE06, relaxed": -0.12}, "barrier_eV": {"r²SCAN": 0.35, "HSE06": 0.45, "DD-PBE0": 0.47, "HISS": 0.68, "HSE06, relaxed": 0.44}, "barrier's_range_across_methods": {"eV": 0.34, "percent_of_their_mean": 70}, "zero-point_change_eV": -0.06, "other_saddles_that_slow_it": [{"over_r²SCAN's_highest_eV": {"r²SCAN": -0.02, "HSE06": -0.1, "DD-PBE0": -0.12, "HISS": -0.25}, "imaginary_wavenumber_cm⁻¹": 96, "zero-point_change_eV": -0.02, "prefactor_THz": {"100 °C": 6.8, "250 °C": 6.4, "400 °C": 6.2}}], "rates": {"100 °C": {"prefactor_THz": 18.0, "log10_of_the_rate_per_second": {"r²SCAN": 8.2, "HSE06": 7.2, "DD-PBE0": 6.8, "HISS": 4.0, "HSE06, relaxed": 7.3}, "range_in_decades": 4.1}, "250 °C": {"prefactor_THz": 13.0, "log10_of_the_rate_per_second": {"r²SCAN": 9.4, "HSE06": 8.7, "DD-PBE0": 8.5, "HISS": 6.5, "HSE06, relaxed": 8.8}, "range_in_decades": 2.8}, "400 °C": {"prefactor_THz": 12.0, "log10_of_the_rate_per_second": {"r²SCAN": 10.1, "HSE06": 9.6, "DD-PBE0": 9.4, "HISS": 8.0, "HSE06, relaxed": 9.6}, "range_in_decades": 2.1}}, "notes": ["Its rates count the other saddle given too, while the barrier and the prefactor beside them are those of r²SCAN's highest alone. A height over it is from single points at both saddles, as the search left them, with spin tested only at a narrow gap. Relaxed HSE06 takes HSE06's."]}, {"hop": "the spare oxide ion moves on", "the_spare's_place_moves,_whichever_O_takes_it,_by_Å": 6.35, "saddles_on_the_way": 6, "film's_change": {"furthest_move": "In by 3.34 Å", "move_over_0.5_Å": "2 In, 6 Zn and 11 O", "bonds_broken": "10 In–O and 6 Zn–O", "bonds_made": "7 In–O, 2 Ga–O and 8 Zn–O"}, "saddle": {"its_unstable_mode_moves_most": "O", "moving_O's_metals": "In at 2.05 Å (6 O), In at 2.12 Å (6 O)", "atoms_within_3.5_Å_of_the_moving_O_xyz": "O 0.00 0.00 0.00; In 0.75 1.15 -1.53; In -1.09 1.55 0.97; O -0.23 0.26 2.68; O 0.26 2.76 -0.15; In -2.60 -0.31 -1.16; In 1.87 -0.18 2.19; O -2.72 0.14 1.00; O -1.60 1.20 -2.22; O -1.28 -2.54 1.01; O 2.68 0.23 -1.48; O 0.57 -0.08 -3.23; In -1.84 -1.17 2.50", "imaginary_wavenumber_cm⁻¹": 183}, "end": {"it_is": "an oxide ion", "its_anions": [{"atom": "O", "its_metals_(and_how_many_O_each_has)": "Ga at 1.89 Å (6 O), In at 2.12 Å (6 O), In at 2.16 Å (6 O), In at 2.28 Å (5 O)", "Bader_charge_e": -1.31}]}, "end_over_the_start_eV": {"r²SCAN": 0.59, "HSE06": 0.58, "DD-PBE0": 0.57, "HISS": 0.57, "HSE06, relaxed": 0.56}, "barrier_eV": {"r²SCAN": 1.13, "HSE06": 1.21, "DD-PBE0": 1.21, "HISS": 1.33, "HSE06, relaxed": 1.21}, "barrier's_range_across_methods": {"eV": 0.2, "percent_of_their_mean": 16}, "zero-point_change_eV": 0.0, "rates": {"100 °C": {"prefactor_THz": 1.1, "log10_of_the_rate_per_second": {"r²SCAN": -3.2, "HSE06": -4.3, "DD-PBE0": -4.4, "HISS": -6.0, "HSE06, relaxed": -4.3}, "range_in_decades": 2.7}, "250 °C": {"prefactor_THz": 1.1, "log10_of_the_rate_per_second": {"r²SCAN": 1.1, "HSE06": 0.4, "DD-PBE0": 0.3, "HISS": -0.8, "HSE06, relaxed": 0.4}, "range_in_decades": 1.9}, "400 °C": {"prefactor_THz": 1.0, "log10_of_the_rate_per_second": {"r²SCAN": 3.5, "HSE06": 3.0, "DD-PBE0": 2.9, "HISS": 2.0, "HSE06, relaxed": 3.0}, "range_in_decades": 1.5}}, "notes": ["Much of the cell rearranges on the way, so its barrier and prefactor may depend strongly on the cell's size."]}], "barriers_of_the_other_hops_that_were_found,_in_r²SCAN_at_the_lower_cutoff_eV": [1.42, 1.55, 2.08, 2.16, 2.46], "notes": ["While its hops were searched, it settled 0.11 eV under the first search's lowest form, in r²SCAN, and they start from there.", "r²SCAN's search also met a minimum 0.26 eV under the start, with the defect 6.0 Å away and 7 of the atoms moved by over 0.5 Å."]}, {"charge": "0", "start": {"it_is": "a peroxide ion", "bonds": ["O–O at 1.477 Å"], "its_anions": [{"atom": "O", "its_metals_(and_how_many_O_each_has)": "In at 2.28 Å (6 O), In at 2.31 Å (5 O), In at 2.52 Å (6 O)", "Bader_charge_e": -0.69}, {"atom": "O", "its_metals_(and_how_many_O_each_has)": "In at 2.14 Å (5 O), Ga at 2.15 Å (6 O), In at 2.43 Å (5 O)", "Bader_charge_e": -0.73}]}, "search": "36 relaxations at neighbouring places, 19 NEBs and 23 saddles, some of which may be the same", "hops": [{"hop": "the O–O bond passes to another pair of O", "saddles_on_the_way": 3, "film's_change": {"furthest_move": "O by 2.03 Å", "move_over_0.5_Å": "5 O and 1 In", "bonds_broken": "2 In–O and 1 Zn–O", "bonds_made": "3 In–O, 1 Ga–O and 1 Zn–O"}, "saddle": {"its_unstable_mode_moves_most": "O", "bonds": ["O–O at 1.879 Å", "O–O at 1.929 Å"], "its_anions": [{"atom": "O", "its_metals_(and_how_many_O_each_has)": "Ga at 1.96 Å (5 O), Ga at 1.98 Å (6 O), Ga at 2.03 Å (6 O)", "Bader_charge_e": -1.02}, {"atom": "O", "its_metals_(and_how_many_O_each_has)": "In at 2.19 Å (5 O), In at 2.21 Å (6 O), In at 2.33 Å (7 O), In at 2.43 Å (7 O)", "Bader_charge_e": -1.07}, {"atom": "O", "its_metals_(and_how_many_O_each_has)": "Ga at 2.07 Å (6 O), Ga at 2.14 Å (6 O), In at 2.34 Å (7 O)", "Bader_charge_e": -0.72}], "moving_O's_metals": "Ga at 2.07 Å (6 O), Ga at 2.14 Å (6 O), In at 2.34 Å (7 O)", "atoms_within_3.5_Å_of_the_moving_O_xyz": "O 0.00 0.00 0.00; O 1.08 1.41 -0.60; O -0.81 -1.59 0.74; Ga 1.02 -0.16 -1.79; Ga 1.89 0.36 0.94; In -2.20 -0.28 -0.77; O -0.72 0.84 -2.37; O 2.52 -0.73 -0.60; O 1.69 -1.35 1.82; O 1.07 1.45 2.20; In 1.21 -2.57 0.10; Ga -0.28 2.52 -1.47; O 0.82 -2.05 -2.01; O -2.71 1.15 0.64; In -0.35 -1.44 2.90; Zn -0.04 2.88 1.72; O -0.82 3.40 0.04", "imaginary_wavenumber_cm⁻¹": 266}, "end": {"it_is": "a peroxide ion", "bonds": ["O–O at 1.558 Å"], "its_anions": [{"atom": "O", "its_metals_(and_how_many_O_each_has)": "Ga at 1.97 Å (5 O), Ga at 2.07 Å (6 O), Ga at 2.17 Å (6 O)", "Bader_charge_e": -0.79}, {"atom": "O", "its_metals_(and_how_many_O_each_has)": "Ga at 2.03 Å (6 O), Ga at 2.05 Å (6 O), In at 2.48 Å (7 O)", "Bader_charge_e": -0.73}]}, "end_over_the_start_eV": {"r²SCAN": 0.63, "HSE06": 0.7, "DD-PBE0": 0.7, "HISS": 0.75, "HSE06, relaxed": 0.69}, "barrier_eV": {"r²SCAN": 0.88, "HSE06": 1.26, "DD-PBE0": 1.3, "HISS": 1.58, "HSE06, relaxed": 1.26}, "barrier's_range_across_methods": {"eV": 0.7, "percent_of_their_mean": 56}, "zero-point_change_eV": -0.05, "rates": {"100 °C": {"prefactor_THz": 25.0, "log10_of_the_rate_per_second": {"r²SCAN": 1.6, "HSE06": -3.6, "DD-PBE0": -4.2, "HISS": -7.9, "HSE06, relaxed": -3.6}, "range_in_decades": 9.5}, "250 °C": {"prefactor_THz": 21.0, "log10_of_the_rate_per_second": {"r²SCAN": 4.9, "HSE06": 1.2, "DD-PBE0": 0.8, "HISS": -1.9, "HSE06, relaxed": 1.2}, "range_in_decades": 6.8}, "400 °C": {"prefactor_THz": 19.0, "log10_of_the_rate_per_second": {"r²SCAN": 6.7, "HSE06": 3.9, "DD-PBE0": 3.5, "HISS": 1.5, "HSE06, relaxed": 3.8}, "range_in_decades": 5.3}}}], "barriers_of_the_other_hops_that_were_found,_in_r²SCAN_at_the_lower_cutoff_eV": [1.0, 1.54, 1.68, 1.78, 1.94], "notes": ["In r²SCAN, HSE06, DD-PBE0, HISS and relaxed HSE06, another charge's lowest form lies under the top of every hop that was found, so it may sooner change its charge in a film that has free electrons. Doing so in place may take more."]}], "note_on_the_runs": "A run of rough relaxations has up to four, with the time of all and the steps of the longest.", "run_times": ["rough r²SCAN relaxations of a search, in our DFT code, 22 runs (169 atoms): 366 to 2,004 s each on 4 vCPUs (AMD EPYC, AMD EPYC 9755, Intel Xeon).", "rough r²SCAN bands, with their saddles and descents, in our DFT code, 66 runs (169 atoms): 194 to 8,650 s each on 4 vCPUs (AMD EPYC, AMD EPYC 9755, Intel Xeon).", "r²SCAN saddle search and single point, in our DFT code, 3 runs (169 atoms): 372 to 620 s each on 8 vCPUs (AMD EPYC 9755, Intel Xeon).", "single points in HSE06, DD-PBE0, HISS, with the search for lower states, in our DFT code, 6 runs (169 atoms): 39 to 61 s each on one H100.", "HSE06 saddle search and single point, in our DFT code, 3 runs (169 atoms): 29 to 38 s each on one H100.", "r²SCAN relaxation and single point, in our DFT code, 3 runs (169 atoms): 256 to 526 s each on 8 vCPUs (AMD EPYC 9755, Intel Xeon).", "HSE06 relaxation and single point, in our DFT code, 3 runs (169 atoms): 23 to 27 s each on one H100.", "the whole cell's rough r²SCAN force constants, by finite differences, in our DFT code, 6 runs (169 atoms): 180 to 216 s each on one H100.", "single points in r²SCAN, HSE06, DD-PBE0, HISS, with the search for lower states, in our DFT code, 2 runs (169 atoms): 43 to 62 s each on one H100."]}